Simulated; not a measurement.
{"material": "Fm-3m Pd(111) on P-3m1 Ba₅Nb₄O₁₅(0001)", "family": "metals on semiconductors and insulators", "design": {"substrate": "Ba5Nb4O15", "film": "Pd", "fit": 1}, "method": "One abrupt interface between two stoichiometric slabs in vacuum, at 0 K, with the film strained to the substrate. Indices are on the axes of each space group's standard setting. Each crystal was relaxed beforehand in r²SCAN+rVV10 in VASP. The learned potential PET-MAD ranked its faces and endings, and with D3 chose the arrangement, and but for magnetic metals and some other magnets set the film's thinning and inner displacements and each slab's far face, which DFT holds as they are. r²SCAN+rVV10 in our DFT code (PAW, 480 eV, dipole correction) relaxed up to 6 Å on each side of the interface, and the same atoms of each slab alone, for up to three pairs of endings. The values are those of the pair with the highest work of separation less the cost of its two cuts, which is the potential's less what the bare slabs gain in DFT. Band edges are those of the unstrained bulk crystals in HSE06, plus any spin–orbit shift from r²SCAN in VASP, lined up by the atoms' potentials in each slab's middle, and followed to the interface along any field there.", "check_against_measurements": {"summary": "The barriers were compared with published measurements on 249 pairs, whatever face was measured and with a pair's two barriers related by its measured gap, and were 0.45 eV off for electrons and 0.53 for holes (root mean square), with the largest misses on wide gaps. Their differences between two substrates under one metal beat predicting none, though for electrons only narrowly without the gaps of over 5 eV, but those between two metals on one substrate didn't: they were 0.44 eV off against 0.38, though 70% of those measured at 0.2 eV or more had the right sign. The works were compared with those of 62 pairs, mostly from liquid drops on ceramics or glass and then raised by 28% (the median by which the solid metals' calculated surface energies exceed their liquids' measured surface tensions), and were 0.76 J/m² too high on average, most of all on nitrides, SiC and diamond, and their differences were worse than predicting none (1.04 against 0.54 J/m²). The dipole is unchecked. Where two metals' barriers were calculated to differ by 0.65 eV or more, the measured difference was typically a third of that, so a ranking of metals is the calculation's, and may not hold in real contacts. The 25 electron barriers that were calculated at 0.6 eV or less, with 1.5 eV or more for holes, were 0.5 eV too low on average. About a fifth of the library was added after this comparison: most of its magnets, ordered alloys and semimetals, every crystal of over 24 atoms, and those with Pr, Nd or a noble gas. Eleven electron barriers with those metals, seven of them Cr's, were then 0.77 eV off, or 0.43 without Cr on BN, which was 2.2 eV too low. Three more were stopped unfinished.", "properties": {"electron barrier": {"bar": "missed, with an error in a change of substrate of 0.63 eV, against a bar of 0.40 and 1.31 for predicting no change", "least_change_taken_as_resolved": "0.65 eV"}, "hole barrier": {"bar": "missed, with an error in a change of substrate of 0.80 eV, against a bar of 0.40 and 1.71 for predicting no change", "least_change_taken_as_resolved": "0.8 eV"}}, "failed": {"a barrier's change between two metals on one substrate": "an error of 0.44 eV, against a bar of 0.40 and 0.38 for predicting no change", "work of separation": "an error in a change of 1.04 J/m², against a bar of 0.45 and 0.54 for predicting no change"}}, "known_limit": "Against measurements of liquid metals on crystals with a gap, this method's works of separation did worse than predicting no change. They are those of ideal, clean faces, and can be many times the measured ones, above all on diamond, SiC and nitrides.", "warnings": ["Nothing tests how far the two crystals would react in time, or whether this interface could be grown. Other faces, endings or oxygen contents can give very different values."], "substrate": {"formula": "Ba5Nb4O15", "space_group": "P-3m1", "lattice_lengths_A": [5.789, 5.789, 11.753], "face": "(0001)", "cells_in_the_ending": 1, "outer_planes_before_relaxing": "Ba, O₃ at 0.5 Å, Nb at 1.3 Å, BaO₃ at 2.7 Å", "on_the_relaxed_bare_face": "each element's outermost atom lies at a depth of 0.0 Å for Ba, 0.3 Å for O and 1.1 Å for Nb", "hse06_gap_eV": 4.1, "r2scan_rvv10_gap_without_spin_orbit_coupling_eV": 3.18, "spin_orbit_coupling_included": true, "bare_ionisation_energy_eV": 5.93, "bare_electron_affinity_eV": 1.83}, "film": {"formula": "Pd", "space_group": "Fm-3m", "lattice_lengths_A": [3.897, 3.897, 3.897], "face": "(111)", "cells_in_the_ending": 1, "outer_planes_before_relaxing": "Pd, Pd at 2.3 Å", "note": "The lattice lengths are the unstrained crystal's, and the bare levels the strained film's.", "bare_work_function_eV": 5.3}, "fit": "13 cells of Pd(111) on 3 of Ba₅Nb₄O₁₅(0001), with [3-41] along [1-100], in 87.1 Å² and 222 atoms; the film is strained by +0.9% and +0.9% in the plane and −0.7% along its normal", "values": {"electron_barrier_eV": 1.14, "hole_barrier_eV": 2.96, "work_of_separation_J_per_m2": 0.76, "shortest_distance_across_A": 2.4, "interface_dipole_eV": 2.33}, "standard_errors": {}, "definitions": {"electron_barrier_eV": "The substrate's conduction edge less the Fermi level.", "hole_barrier_eV": "The Fermi level less the substrate's valence edge.", "work_of_separation_J_per_m2": "The energy to part the interface into two relaxed slabs, with the film still strained.", "shortest_distance_across_A": "The shortest distance between an atom of the substrate and one of the film.", "interface_dipole_eV": "How far joining raises the film's levels against the substrate's, from where a common vacuum level puts them."}, "search": ["the learned potential PET-MAD, with D3's dispersion, relaxed 32 placings, and has a work of separation of 0.87 J/m² for this one", "Ba₅Nb₄O₁₅ ends, before relaxing and in one cell of its face, in Ba, O₃ at 0.5 Å, Nb at 1.3 Å, BaO₃ at 2.7 Å"], "other_endings": [], "bonding": "shortest distance across 2.40 Å (Pd–O, the film's atom first); contacts within 1.17 times their covalent radii and 0.7 Å of both atoms' shortest: Pd–O 1.1 per nm² at 2.40 Å, Pd–Ba 10.3 per nm² at 2.86–3.50 Å", "structure": {"cell_A": [[0.0, 10.027, 0.0], [-8.684, -5.013, 0.0], [0.0, 0.0, 48.0]], "symbols": "Ba O O O Nb Ba O O O Nb Ba O O O Nb O O O Ba Nb O O O Ba Ba O O O Nb Ba O O O Nb Ba O O O Nb O O O Ba Nb O O O Ba Ba O O O Nb Ba O O O Nb Ba O O O Nb O O O Ba Nb O O O Ba Ba O O O Nb Ba O O O Nb Ba O O O Nb O O O Ba Nb O O O Ba Ba O O O Nb Ba O O O Nb Ba O O O Nb O O O Ba Nb O O O Ba Ba O O O Nb Ba O O O Nb Ba O O O Nb O O O Ba Nb O O O Ba Pd Pd Pd Pd Pd Pd Pd Pd Pd Pd Pd Pd Pd Pd Pd Pd Pd Pd Pd Pd Pd Pd Pd Pd Pd Pd Pd Pd Pd Pd Pd Pd Pd Pd Pd Pd Pd Pd Pd Pd Pd Pd Pd Pd Pd Pd Pd Pd Pd Pd Pd Pd Pd Pd Pd Pd Pd Pd Pd Pd Pd Pd Pd Pd Pd Pd Pd Pd Pd Pd Pd Pd Pd Pd Pd Pd Pd Pd", "substrate_atoms": 144, "positions_from_the_learned_potential_A": [[-5.79, 3.35, 6.51], [-2.89, 3.38, 6.77], [-4.38, 0.83, 6.76], [-1.42, 0.81, 6.76], [-5.79, 0.0, 7.58], [-2.9, 1.67, 8.82], [-5.79, 1.72, 9.07], [-4.38, 4.15, 9.08], [-7.2, 4.16, 9.07], [-5.79, 3.34, 10.12], [-5.79, -0.0, 11.35], [-1.45, 2.51, 11.35], [-4.34, 2.51, 11.35], [-5.79, 5.01, 11.35], [-2.89, 1.67, 12.59], [-2.89, 3.32, 13.61], [-4.32, 0.85, 13.61], [-1.47, 0.85, 13.61], [-5.79, 3.34, 13.81], [-5.79, -0.0, 15.08], [-5.79, 1.65, 15.91], [-4.32, 4.19, 15.91], [-7.26, 4.19, 15.91], [-2.89, 1.67, 16.39], [-5.79, 3.34, 18.07], [-2.89, 3.37, 18.54], [-4.36, 0.82, 18.54], [-1.43, 0.82, 18.54], [-5.79, -0.0, 19.37], [-2.89, 1.67, 20.65], [-5.79, 1.7, 20.84], [-4.36, 4.17, 20.84], [-7.21, 4.17, 20.84], [-5.79, 3.34, 21.87], [-5.79, -0.0, 23.1], [-1.45, 2.51, 23.1], [-4.34, 2.51, 23.1], [-5.79, 5.01, 23.1], [-2.89, 1.67, 24.34], [-2.88, 3.32, 25.38], [-4.3, 0.85, 25.36], [-1.46, 0.89, 25.4], [-5.79, 3.34, 25.6], [-5.83, 0.0, 26.89], [-5.76, 1.66, 27.65], [-4.34, 4.21, 27.65], [-7.26, 4.16, 27.65], [-2.94, 1.61, 27.86], [-8.68, -1.67, 6.51], [-5.78, -1.64, 6.77], [-7.27, -4.19, 6.76], [-4.32, 5.82, 6.76], [-0.0, 0.0, 7.58], [-5.79, -3.34, 8.82], [-0.0, 1.72, 9.07], [-7.27, -0.86, 9.08], [-1.41, 4.16, 9.07], [-8.68, -1.67, 10.12], [0.0, 0.0, 11.35], [-4.34, 7.52, 11.35], [-7.24, -2.51, 11.35], [-0.0, 5.01, 11.35], [-5.79, -3.34, 12.59], [-5.79, -1.7, 13.61], [-7.21, 5.86, 13.61], [-4.36, 5.86, 13.61], [-0.0, 3.34, 13.81], [0.0, 0.0, 15.08], [-0.0, 1.65, 15.91], [-7.22, -0.82, 15.91], [-1.47, 4.19, 15.91], [-5.79, -3.34, 16.39], [-0.0, 3.34, 18.07], [-5.79, -1.65, 18.54], [-7.26, -4.19, 18.54], [-4.32, 5.84, 18.54], [0.0, 0.0, 19.37], [-5.79, -3.34, 20.65], [-8.68, -3.32, 20.84], [-7.26, -0.85, 20.84], [-1.43, 4.17, 20.84], [-0.0, 3.34, 21.87], [0.0, 0.0, 23.1], [-4.34, 7.52, 23.1], [-7.24, -2.51, 23.1], [-0.0, 5.01, 23.1], [-5.79, -3.34, 24.34], [-5.83, -1.7, 25.39], [-7.23, -4.15, 25.38], [-4.38, 5.88, 25.36], [-8.68, -1.67, 25.66], [-8.66, -4.98, 26.89], [-8.6, -3.39, 27.84], [-7.23, -0.74, 27.84], [-1.53, 4.13, 27.82], [-5.71, 6.67, 27.86], [-2.89, -1.67, 6.51], [-8.68, 3.38, 6.77], [-1.48, 5.84, 6.76], [-7.21, 0.81, 6.76], [-2.9, 5.01, 7.58], [-0.0, 6.69, 8.82], [-2.9, 6.73, 9.07], [-1.48, 9.17, 9.08], [-4.3, -0.86, 9.07], [-2.89, -1.67, 10.12], [-2.89, 5.01, 11.35], [-7.24, 2.51, 11.35], [-1.45, 7.52, 11.35], [-2.89, -0.0, 11.35], [-8.68, 1.67, 12.59], [-8.68, 3.32, 13.61], [-1.43, 5.86, 13.61], [-7.26, 0.85, 13.61], [-2.89, 8.36, 13.81], [-2.89, 5.01, 15.08], [-2.89, 6.66, 15.91], [-1.43, 9.2, 15.91], [-4.36, -0.82, 15.91], [-8.68, 1.67, 16.39], [-2.89, 8.36, 18.07], [-0.0, 8.38, 18.54], [-1.47, 5.84, 18.54], [-7.22, 0.82, 18.54], [-2.89, 5.01, 19.37], [-8.68, 1.67, 20.65], [-2.89, 6.71, 20.84], [-1.47, -0.85, 20.84], [-4.32, -0.85, 20.84], [-2.89, 8.36, 21.87], [-2.89, 5.01, 23.1], [-7.24, 2.51, 23.1], [-1.45, 7.52, 23.1], [-2.89, -0.0, 23.1], [-0.0, 6.68, 24.34], [-0.01, 8.31, 25.36], [-1.4, 5.83, 25.39], [-7.27, 0.83, 25.38], [-2.89, -1.67, 25.61], [-2.88, 4.98, 26.89], [-2.89, 6.64, 27.65], [-1.41, 9.21, 27.65], [-4.38, -0.82, 27.66], [-0.03, 6.75, 27.86], [-4.02, 7.15, 41.49], [-5.13, 6.0, 39.26], [-6.24, 4.84, 37.05], [-4.02, 7.16, 34.86], [-5.13, 5.97, 32.67], [-5.56, -2.49, 30.55], [-1.35, 7.92, 41.49], [-2.46, 6.77, 39.26], [-3.57, 5.61, 37.05], [-1.34, 7.92, 34.86], [-2.48, 6.77, 32.67], [-2.9, 8.31, 30.36], [-2.02, 5.23, 41.49], [-3.13, 4.07, 39.26], [-4.24, 2.91, 37.05], [-2.01, 5.22, 34.84], [-3.09, 4.07, 32.61], [-3.56, 5.63, 30.4], [-7.36, 3.68, 41.49], [-8.47, 2.53, 39.26], [-0.9, 6.38, 37.05], [-7.36, 3.7, 34.85], [-8.45, 2.54, 32.66], [-0.26, 9.08, 30.4], [-8.03, 0.98, 41.49], [-0.45, 4.84, 39.26], [-1.57, 3.68, 37.05], [-8.02, 0.98, 34.84], [-0.43, 4.81, 32.6], [-0.91, 6.39, 30.55], [-0.01, 3.3, 41.49], [-1.12, 2.14, 39.26], [-2.24, 0.99, 37.05], [-0.01, 3.3, 34.83], [-1.11, 2.18, 32.6], [-1.56, 3.73, 30.22], [-4.69, 4.45, 41.49], [-5.8, 3.3, 39.26], [-6.91, 2.14, 37.05], [-4.67, 4.45, 34.85], [-5.8, 3.3, 32.67], [-6.27, 4.81, 30.42], [-5.36, 1.75, 41.49], [-6.47, 0.6, 39.26], [-7.58, -0.56, 37.05], [-5.37, 1.75, 34.85], [-6.48, 0.57, 32.6], [-6.87, 2.13, 30.43], [-6.02, -0.94, 41.49], [-7.13, -2.1, 39.26], [-8.25, -3.26, 37.05], [-6.03, -0.95, 34.84], [-7.18, -2.11, 32.6], [-7.54, -0.59, 30.21], [-6.69, -3.64, 41.49], [-7.8, 5.23, 39.26], [-0.23, 9.08, 37.05], [-6.7, -3.64, 34.84], [-7.82, 5.26, 32.6], [-8.3, -3.27, 30.21], [-2.68, 2.53, 41.49], [-3.79, 1.37, 39.26], [-4.91, 0.21, 37.05], [-2.68, 2.53, 34.84], [-3.82, 1.38, 32.67], [-4.25, 2.95, 30.44], [-3.35, -0.17, 41.49], [-4.46, -1.33, 39.26], [-5.58, -2.49, 37.05], [-3.35, -0.17, 34.86], [-4.45, -1.31, 32.67], [-4.89, 0.19, 30.39], [-0.68, 0.6, 41.49], [-1.79, -0.56, 39.26], [-2.9, 8.31, 37.05], [-0.68, 0.61, 34.83], [-1.79, -0.58, 32.67], [-2.24, 0.96, 30.55]], "relaxed_positions_A": [[-5.79, 3.35, 6.51], [-2.89, 3.38, 6.77], [-4.38, 0.83, 6.76], [-1.42, 0.81, 6.76], [-5.79, 0.0, 7.58], [-2.9, 1.67, 8.82], [-5.79, 1.72, 9.07], [-4.38, 4.15, 9.08], [-7.2, 4.16, 9.07], [-5.79, 3.34, 10.12], [-5.79, 0.0, 11.35], [-1.45, 2.51, 11.35], [-4.34, 2.51, 11.35], [-5.79, 5.01, 11.35], [-2.89, 1.67, 12.59], [-2.89, 3.32, 13.61], [-4.32, 0.85, 13.61], [-1.47, 0.85, 13.61], [-5.79, 3.34, 13.81], [-5.79, 0.0, 15.08], [-5.79, 1.65, 15.91], [-4.32, 4.19, 15.91], [-7.26, 4.19, 15.91], [-2.89, 1.67, 16.39], [-5.79, 3.34, 18.07], [-2.89, 3.37, 18.54], [-4.36, 0.82, 18.54], [-1.43, 0.82, 18.54], [-5.79, 0.0, 19.37], [-2.89, 1.67, 20.65], [-5.79, 1.7, 20.84], [-4.36, 4.17, 20.84], [-7.21, 4.17, 20.84], [-5.79, 3.34, 21.87], [-5.79, 0.0, 23.1], [-1.45, 2.51, 23.1], [-4.34, 2.51, 23.1], [-5.79, 5.01, 23.1], [-2.89, 1.67, 24.32], [-2.88, 3.32, 25.37], [-4.3, 0.85, 25.36], [-1.46, 0.89, 25.4], [-5.79, 3.34, 25.58], [-5.83, 0.0, 26.88], [-5.76, 1.66, 27.63], [-4.35, 4.22, 27.63], [-7.26, 4.15, 27.63], [-2.95, 1.62, 27.85], [-8.68, -1.67, 6.51], [-5.78, -1.64, 6.77], [-7.27, -4.19, 6.76], [-4.32, 5.82, 6.76], [-0.0, 0.0, 7.58], [-5.79, -3.34, 8.82], [-0.0, 1.72, 9.07], [-7.27, -0.86, 9.08], [-1.41, 4.16, 9.07], [-8.68, -1.67, 10.12], [0.0, 0.0, 11.35], [-4.34, 7.52, 11.35], [-7.24, -2.51, 11.35], [0.0, 5.01, 11.35], [-5.79, -3.34, 12.59], [-5.79, -1.7, 13.61], [-7.21, 5.86, 13.61], [-4.36, 5.86, 13.61], [0.0, 3.34, 13.81], [0.0, 0.0, 15.08], [0.0, 1.65, 15.91], [-7.22, -0.82, 15.91], [-1.47, 4.19, 15.91], [-5.79, -3.34, 16.39], [0.0, 3.34, 18.07], [-5.79, -1.65, 18.54], [-7.26, -4.19, 18.54], [-4.32, 5.84, 18.54], [0.0, 0.0, 19.37], [-5.79, -3.34, 20.65], [-8.68, -3.32, 20.84], [-7.26, -0.85, 20.84], [-1.43, 4.17, 20.84], [0.0, 3.34, 21.87], [0.0, 0.0, 23.1], [-4.34, 7.52, 23.1], [-7.24, -2.51, 23.1], [0.0, 5.01, 23.1], [-5.79, -3.34, 24.32], [-5.83, -1.71, 25.39], [-7.22, -4.15, 25.38], [-4.38, 5.88, 25.36], [-8.68, -1.67, 25.66], [-8.66, -4.98, 26.88], [-8.59, -3.39, 27.84], [-7.24, -0.74, 27.83], [-1.53, 4.11, 27.82], [-5.71, 6.66, 27.85], [-2.89, -1.67, 6.51], [-8.68, 3.38, 6.77], [-1.48, 5.84, 6.76], [-7.21, 0.81, 6.76], [-2.9, 5.01, 7.58], [-0.0, 6.69, 8.82], [-2.9, 6.73, 9.07], [-1.48, 9.17, 9.08], [-4.3, -0.86, 9.07], [-2.89, -1.67, 10.12], [-2.89, 5.01, 11.35], [-7.24, 2.51, 11.35], [-1.45, 7.52, 11.35], [-2.89, 0.0, 11.35], [-8.68, 1.67, 12.59], [-8.68, 3.32, 13.61], [-1.43, 5.86, 13.61], [-7.26, 0.85, 13.61], [-2.89, 8.36, 13.81], [-2.89, 5.01, 15.08], [-2.89, 6.66, 15.91], [-1.43, 9.2, 15.91], [-4.36, -0.82, 15.91], [-8.68, 1.67, 16.39], [-2.89, 8.36, 18.07], [0.0, 8.38, 18.54], [-1.47, 5.84, 18.54], [-7.22, 0.82, 18.54], [-2.89, 5.01, 19.37], [-8.68, 1.67, 20.65], [-2.89, 6.71, 20.84], [-1.47, -0.85, 20.84], [-4.32, -0.85, 20.84], [-2.89, 8.36, 21.87], [-2.89, 5.01, 23.1], [-7.24, 2.51, 23.1], [-1.45, 7.52, 23.1], [-2.89, 0.0, 23.1], [-0.0, 6.68, 24.32], [-0.01, 8.31, 25.35], [-1.4, 5.83, 25.39], [-7.27, 0.83, 25.38], [-2.89, -1.67, 25.62], [-2.87, 4.98, 26.88], [-2.89, 6.63, 27.65], [-1.4, 9.21, 27.65], [-4.38, -0.81, 27.66], [-0.01, 6.76, 27.85], [-4.08, 7.13, 41.52], [-5.19, 5.97, 39.29], [-6.3, 4.82, 37.08], [-4.04, 7.14, 34.89], [-5.12, 5.96, 32.69], [-5.54, -2.47, 30.56], [-1.4, 7.9, 41.52], [-2.51, 6.74, 39.29], [-3.63, 5.59, 37.08], [-1.37, 7.91, 34.88], [-2.48, 6.78, 32.69], [-2.89, 8.33, 30.38], [-2.07, 5.2, 41.52], [-3.18, 4.04, 39.29], [-4.3, 2.89, 37.08], [-2.02, 5.2, 34.86], [-3.09, 4.07, 32.63], [-3.55, 5.65, 30.41], [-7.42, 3.66, 41.52], [-8.53, 2.5, 39.29], [-0.96, 6.36, 37.08], [-7.38, 3.7, 34.88], [-8.45, 2.56, 32.69], [-0.24, 9.11, 30.41], [-8.08, 0.96, 41.52], [-0.51, 4.82, 39.29], [-1.62, 3.66, 37.08], [-8.05, 0.97, 34.86], [-0.43, 4.82, 32.6], [-0.9, 6.42, 30.56], [-0.07, 3.27, 41.52], [-1.18, 2.12, 39.29], [-2.29, 0.96, 37.08], [-0.03, 3.28, 34.84], [-1.12, 2.18, 32.61], [-1.54, 3.75, 30.22], [-4.74, 4.43, 41.52], [-5.85, 3.27, 39.29], [-6.97, 2.12, 37.08], [-4.69, 4.43, 34.88], [-5.8, 3.3, 32.71], [-6.25, 4.83, 30.44], [-5.41, 1.73, 41.52], [-6.52, 0.57, 39.29], [-7.64, -0.58, 37.08], [-5.4, 1.73, 34.88], [-6.49, 0.56, 32.62], [-6.86, 2.15, 30.45], [-6.08, -0.97, 41.52], [-7.19, -2.13, 39.29], [-8.3, -3.28, 37.08], [-6.06, -0.97, 34.85], [-7.18, -2.11, 32.6], [-7.53, -0.56, 30.21], [-6.75, -3.67, 41.52], [-7.86, 5.2, 39.29], [-0.29, 9.06, 37.08], [-6.71, -3.65, 34.86], [-7.82, 5.27, 32.62], [-8.27, -3.25, 30.21], [-2.74, 2.5, 41.52], [-3.85, 1.35, 39.29], [-4.96, 0.19, 37.08], [-2.7, 2.51, 34.86], [-3.83, 1.37, 32.69], [-4.24, 2.96, 30.46], [-3.41, -0.2, 41.52], [-4.52, -1.35, 39.29], [-5.63, -2.51, 37.08], [-3.37, -0.18, 34.89], [-4.44, -1.31, 32.7], [-4.88, 0.21, 30.4], [-0.74, 0.57, 41.52], [-1.85, -0.58, 39.29], [-2.96, 8.29, 37.08], [-0.7, 0.6, 34.85], [-1.79, -0.58, 32.69], [-2.23, 0.98, 30.56]], "largest_force_eV_per_A": 0.06}, "run_times": ["structure search with the learned potential PET-MAD and D3 (222 atoms): 421 s on 16 vCPUs (AMD EPYC).", "r²SCAN+rVV10 potentials and edges of a bulk crystal in our DFT code (24 atoms): 6 s on 16 vCPUs (AMD EPYC).", "HSE06 band edges of a bulk crystal in our DFT code (24 atoms): 9 s on 60 vCPUs (AMD EPYC).", "r²SCAN+rVV10 relaxation of a slab in our DFT code, 3 runs (78 to 222 atoms): 34 to 1,184 s each on 16 vCPUs (AMD EPYC, Intel Xeon).", "r²SCAN+rVV10 single point of a slab in our DFT code (222 atoms): 520 s on 60 vCPUs (AMD EPYC).", "r²SCAN+rVV10 single point of a slab in our DFT code, 2 runs (78 to 144 atoms): 182 to 217 s each on 16 vCPUs (AMD EPYC)."]}